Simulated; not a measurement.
{"series": "Adsorption of WCl5 on layered materials", "what_changes": "the material", "about": "These values are gathered from the members' own records, and the series may have further members that aren't given here. A pair of members is compared in the methods that have both. The methods disagree on it if two put it in opposite orders, each by more than any stated margin, and it's otherwise too close to tell if one is within that margin. Signs are counted likewise. A percentage is null where the mean size is within the margin. Agreement between methods doesn't show that they're right.", "quantities": [{"quantity": "adsorption energy, in eV", "methods_and_checks": ["Plane-wave PAW DFT, with one adsorbate in a periodic slab's cell. A learned potential proposed the poses, r²SCAN+rVV10 relaxed the best, and the other functionals took its lowest structure, which they relaxed again on metals and left as it was elsewhere, so another form may be lower in them. Each value is for the lowest structure found in which the adsorbate stays whole, counted from the clean slab and the free adsorbate, and is negative for binding. A member that reacted in every start, or in effect in its lowest structure, is missing. Reactions weren't searched for and no barrier was calculated, so a member with no remark on a lower product may be only metastable too. Members can also differ in their cell, as each one's coverage shows, and unlike surfaces in their slab's thickness and in how fully they're ended."], "members": [{"member": "a free sheet of graphene", "note": "0.8 per nm²; no bond to the surface; its class is unchecked against measurements", "r²SCAN+rVV10": -0.52, "rev-vdW-DF2": -0.5, "RPBE-D3": -0.53}, {"member": "a free monolayer of h-BN", "note": "0.7 per nm²; no bond to the surface; its class is unchecked against measurements", "r²SCAN+rVV10": -0.45, "rev-vdW-DF2": -0.42, "RPBE-D3": -0.43, "HSE06-D3": -0.59, "ωB97M-V": -0.57}, {"member": "a free monolayer of MoS₂", "note": "0.7 per nm²; no bond to the surface; its class is unchecked against measurements", "r²SCAN+rVV10": -0.47, "rev-vdW-DF2": -0.45, "RPBE-D3": -0.55, "HSE06-D3": -0.8, "ωB97M-V": -0.56}, {"member": "a free monolayer of WS₂", "note": "0.7 per nm²; no bond to the surface; its class is unchecked against measurements", "r²SCAN+rVV10": -0.47, "rev-vdW-DF2": -0.45, "RPBE-D3": -0.57, "HSE06-D3": -0.84, "ωB97M-V": -0.56}, {"member": "a free monolayer of WSe₂", "note": "0.7 per nm²; no bond to the surface; its class is unchecked against measurements; its own record has a doubt", "r²SCAN+rVV10": -0.49, "rev-vdW-DF2": -0.45, "RPBE-D3": -0.62, "HSE06-D3": -0.87}], "agreement": {"margin": 0.05, "all methods": {"on_each_member's_sign": {"agree": 5, "disagree": 0}, "on_each_pair's_order": {"agree": 1, "disagree": 0, "too_close_to_tell": 9}}, "rev-vdW-DF2 against r²SCAN+rVV10": {"on_each_member's_sign": {"agree": 5, "disagree": 0}, "on_each_pair's_order": {"agree": 1, "disagree": 0, "too_close_to_tell": 9}, "mean_difference": 0.026, "mean_absolute_difference_as_percent_of_the_mean_size": 5.4, "mean_absolute_difference_in_changes_between_members_as_percent_of_their_mean_size": null}, "RPBE-D3 against r²SCAN+rVV10": {"on_each_member's_sign": {"agree": 5, "disagree": 0}, "on_each_pair's_order": {"agree": 1, "disagree": 0, "too_close_to_tell": 9}, "mean_difference": -0.06, "mean_absolute_difference_as_percent_of_the_mean_size": 14.2, "mean_absolute_difference_in_changes_between_members_as_percent_of_their_mean_size": null}, "HSE06-D3 against r²SCAN+rVV10": {"on_each_member's_sign": {"agree": 4, "disagree": 0}, "on_each_pair's_order": {"agree": 0, "disagree": 0, "too_close_to_tell": 6}, "mean_difference": -0.305, "mean_absolute_difference_as_percent_of_the_mean_size": 64.9, "mean_absolute_difference_in_changes_between_members_as_percent_of_their_mean_size": null}, "ωB97M-V against r²SCAN+rVV10": {"on_each_member's_sign": {"agree": 3, "disagree": 0}, "on_each_pair's_order": {"agree": 0, "disagree": 0, "too_close_to_tell": 3}, "mean_difference": -0.1, "mean_absolute_difference_as_percent_of_the_mean_size": 21.6, "mean_absolute_difference_in_changes_between_members_as_percent_of_their_mean_size": null}}}]}